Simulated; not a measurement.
{"formula": "As10Te3", "space_group": "R-3m", "property": "phonon-limited electrical resistivity", "method": {"name": "An attempt at harmonic phonons and their coupling to the electrons by linear response in r²SCAN, without spin–orbit coupling", "program": "dft", "known_error": "In our tests, several metals that have been made had an imaginary phonon in PBEsol, and of the 48 that didn't, three had one in r²SCAN."}, "notes": ["The second relaxation and the linear response have no dispersion forces."], "values": {"resistivity_300K_microohm_cm": null}, "structure": {"cell": {"a": 3.863, "c": 72.731}, "sites": [["As", "6c", 0, 0, 0.0876], ["As", "6c", 0, 0, 0.1517], ["As", "6c", 0, 0, 0.2285], ["As", "6c", 0, 0, 0.3069], ["As", "6c", 0, 0, 0.468], ["Te", "3a", 0, 0, 0], ["Te", "6c", 0, 0, 0.3825]], "relaxed_in": "r²SCAN+rVV10", "starting_structure": "a guess, made by putting other elements into another crystal's structure, and relaxing or resizing it with learned potentials"}, "ground_state": {"method": "r²SCAN+rVV10", "program": "dft", "energy_above_hull_meV_per_atom": 42, "magnetic_order": "none"}, "notes_on_the_results": {"notes": ["No value is given. In r²SCAN it has an imaginary harmonic phonon, of 7.1i meV at q = (0.25, 0.25, 0) in the reciprocal axes of the cell that is given. The crystal may distort, or be held by its atoms' own motion, or the functional may be wrong. In that phonon, As has 61% of the atoms' mean square displacement and Te 39%. That displacement is 67% along c and 33% in the plane of a and b. Of the mean square motion between As and its nearest neighbours (As and Te), 54% is along the bonds and the rest across them. For the linear response, the crystal was first relaxed again in r²SCAN, where its volume is 4.6% larger, its cell's proportions change by 5% and its atoms move by up to 0.15 Å."]}, "run_times": {"this_property": ["r²SCAN single point (13 atoms, 49 k-points): 30 s on 4 vCPUs (Intel Xeon).", "r²SCAN relaxation, 2 runs (13 atoms): 21 s (361 k-points, 2 steps) and 24 s (169 k-points, 8 steps) on 16 vCPUs (Intel Xeon).", "r²SCAN DFPT electron–phonon coupling with its ground state, Boltzmann resistivity and Eliashberg equations, stopped early after an imaginary phonon (13 atoms, 128 k-points, 16-point q-mesh): 4.1 min on 60 vCPUs (Intel Xeon).", "Together these used 4.3 vCPU-hours."]}}